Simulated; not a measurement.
{"material": "Im-3m Ta(110) on F-43m HfPdSn(110)", "family": "metals on semiconductors and insulators", "design": {"substrate": "HfPdSn", "film": "Ta", "fit": 1}, "method": "One abrupt interface between two stoichiometric slabs in vacuum, at 0 K, with the film strained to the substrate. Indices are on the axes of each space group's standard setting. Each crystal was relaxed beforehand in r²SCAN+rVV10 in VASP. The learned potential PET-MAD ranked its faces and endings, and with D3 chose the arrangement, and but for magnetic metals and some other magnets set the film's thinning and inner displacements and each slab's far face, which DFT holds as they are. r²SCAN+rVV10 in our DFT code (PAW, 480 eV, dipole correction) relaxed up to 6 Å on each side of the interface, and the same atoms of each slab alone, for up to three pairs of endings. The values are those of the pair with the highest work of separation less the cost of its two cuts, which is the potential's less what the bare slabs gain in DFT. Band edges are those of the unstrained bulk crystals in HSE06, plus any spin–orbit shift from r²SCAN in VASP, lined up by the atoms' potentials in each slab's middle, and followed to the interface along any field there.", "check_against_measurements": {"summary": "The barriers were compared with published measurements on 249 pairs, whatever face was measured and with a pair's two barriers related by its measured gap, and were 0.45 eV off for electrons and 0.53 for holes (root mean square), with the largest misses on wide gaps. Their differences between two substrates under one metal beat predicting none, though for electrons only narrowly without the gaps of over 5 eV, but those between two metals on one substrate didn't: they were 0.44 eV off against 0.38, though 70% of those measured at 0.2 eV or more had the right sign. The works were compared with those of 62 pairs, mostly from liquid drops on ceramics or glass and then raised by 28% (the median by which the solid metals' calculated surface energies exceed their liquids' measured surface tensions), and were 0.76 J/m² too high on average, most of all on nitrides, SiC and diamond, and their differences were worse than predicting none (1.04 against 0.54 J/m²). The dipole is unchecked. Where two metals' barriers were calculated to differ by 0.65 eV or more, the measured difference was typically a third of that, so a ranking of metals is the calculation's, and may not hold in real contacts. The 25 electron barriers that were calculated at 0.6 eV or less, with 1.5 eV or more for holes, were 0.5 eV too low on average. About a fifth of the library was added after this comparison: most of its magnets, ordered alloys and semimetals, every crystal of over 24 atoms, and those with Pr, Nd or a noble gas. Eleven electron barriers with those metals, seven of them Cr's, were then 0.77 eV off, or 0.43 without Cr on BN, which was 2.2 eV too low. Three more were stopped unfinished.", "properties": {"electron barrier": {"bar": "missed, with an error in a change of substrate of 0.63 eV, against a bar of 0.40 and 1.31 for predicting no change", "least_change_taken_as_resolved": "0.65 eV"}, "hole barrier": {"bar": "missed, with an error in a change of substrate of 0.80 eV, against a bar of 0.40 and 1.71 for predicting no change", "least_change_taken_as_resolved": "0.8 eV"}}, "failed": {"a barrier's change between two metals on one substrate": "an error of 0.44 eV, against a bar of 0.40 and 0.38 for predicting no change", "work of separation": "an error in a change of 1.04 J/m², against a bar of 0.45 and 0.54 for predicting no change"}}, "known_limit": "Against measurements of liquid metals on crystals with a gap, this method's works of separation did worse than predicting no change. They are those of ideal, clean faces, and can be many times the measured ones, above all on diamond, SiC and nitrides. Our DFT code often warns that a k-mesh, which is shifted off Γ, lacks the crystal's symmetry. For 107 bulk crystals with that warning, the HSE06 gaps were within 0.1 eV of VASP's. Its effect on the slabs is untested.", "warnings": ["Nothing tests how far the two crystals would react in time, or whether this interface could be grown. Other faces, endings or oxygen contents can give very different values."], "caution": "Some of these results are doubtful; see the notes after them.", "substrate": {"formula": "HfPdSn", "space_group": "F-43m", "lattice_lengths_A": [6.301, 6.301, 6.301], "face": "(110)", "cells_in_the_ending": 1, "outer_planes_before_relaxing": "HfPdSn, HfPdSn at 2.2 Å", "on_the_relaxed_bare_face": "each element's outermost atom lies at a depth of 0.0 Å for Sn, 0.3 Å for Pd and 0.3 Å for Hf", "hse06_gap_eV": 0.58, "r2scan_rvv10_gap_without_spin_orbit_coupling_eV": 0.48, "spin_orbit_coupling_included": true, "bare_ionisation_energy_eV": 4.67, "bare_electron_affinity_eV": 4.09}, "film": {"formula": "Ta", "space_group": "Im-3m", "lattice_lengths_A": [3.294, 3.294, 3.294], "face": "(110)", "cells_in_the_ending": 1, "outer_planes_before_relaxing": "Ta, Ta at 2.3 Å", "note": "The lattice lengths are the unstrained crystal's, and the bare levels the strained film's.", "bare_work_function_eV": 5.15}, "fit": "4 cells of Ta(110) on 1 of HfPdSn(110), with [1-10] along [1-10], in 28.1 Å² and 50 atoms; the film is strained by −4.4% and −4.4% in the plane and +4.7% along its normal", "values": {"electron_barrier_eV": 0.22, "hole_barrier_eV": 0.36, "work_of_separation_J_per_m2": 4.24, "shortest_distance_across_A": 2.76, "interface_dipole_eV": 0.85}, "standard_errors": {}, "definitions": {"electron_barrier_eV": "The substrate's conduction edge less the Fermi level.", "hole_barrier_eV": "The Fermi level less the substrate's valence edge.", "work_of_separation_J_per_m2": "The energy to part the interface into two relaxed slabs, with the film still strained.", "shortest_distance_across_A": "The shortest distance between an atom of the substrate and one of the film.", "interface_dipole_eV": "How far joining raises the film's levels against the substrate's, from where a common vacuum level puts them."}, "search": ["the learned potential PET-MAD, with D3's dispersion, relaxed 32 placings, and has a work of separation of 4.30 J/m² for this one", "HfPdSn ends, before relaxing and in one cell of its face, in HfPdSn, HfPdSn at 2.2 Å"], "other_endings": [], "bonding": "shortest distance across 2.76 Å (Ta–Pd, the film's atom first); contacts within 1.17 times their covalent radii and 0.7 Å of both atoms' shortest: Ta–Pd 14.2 per nm² at 2.76–3.25 Å, Ta–Sn 14.2 per nm² at 2.92–3.17 Å, Ta–Hf 14.2 per nm² at 2.95–3.34 Å", "structure": {"cell_A": [[4.456, 0.0, 0.0], [0.0, 6.301, 0.0], [0.0, 0.0, 46.08]], "symbols": "Hf Pd Sn Hf Pd Sn Hf Pd Sn Hf Pd Sn Hf Pd Sn Hf Pd Sn Hf Pd Sn Hf Pd Sn Hf Pd Sn Hf Pd Sn Ta Ta Ta Ta Ta Ta Ta Ta Ta Ta Ta Ta Ta Ta Ta Ta Ta Ta Ta Ta", "substrate_atoms": 30, "positions_from_the_learned_potential_A": [[2.23, 3.12, 7.21], [0.0, 1.55, 7.18], [2.23, 6.2, 6.9], [0.0, 0.0, 9.28], [2.23, 4.73, 9.35], [4.46, 3.16, 9.33], [2.23, 3.15, 11.56], [0.0, 1.58, 11.56], [2.23, 0.0, 11.56], [4.46, 0.0, 13.78], [2.23, 4.73, 13.78], [0.0, 3.15, 13.78], [2.23, 3.15, 16.01], [0.0, 1.58, 16.01], [2.23, 0.0, 16.01], [0.0, 0.0, 18.24], [2.23, 4.73, 18.24], [4.46, 3.15, 18.24], [2.23, 3.15, 20.47], [4.46, 1.58, 20.47], [2.23, 0.0, 20.47], [0.0, 6.3, 22.69], [2.23, 4.73, 22.69], [4.45, 3.16, 22.68], [2.23, 3.15, 24.9], [4.45, 1.59, 24.86], [2.23, 6.28, 24.94], [0.0, 6.26, 27.09], [2.23, 4.67, 27.21], [0.0, 3.01, 27.17], [2.23, 6.23, 39.18], [2.23, 1.5, 36.85], [2.23, 6.23, 34.4], [2.23, 1.51, 31.94], [2.23, 6.25, 29.56], [0.01, 1.5, 39.18], [0.01, 3.08, 36.85], [0.01, 1.5, 34.4], [0.0, 3.09, 31.93], [0.0, 1.47, 29.62], [2.23, 3.08, 39.18], [2.23, 4.65, 36.85], [2.23, 3.08, 34.4], [2.23, 4.63, 31.94], [2.23, 3.04, 29.45], [0.01, 4.65, 39.18], [0.01, 6.23, 36.85], [0.01, 4.65, 34.4], [0.0, 6.21, 31.99], [0.01, 4.67, 29.56]], "relaxed_positions_A": [[2.23, 3.12, 7.21], [0.0, 1.55, 7.18], [2.23, 6.2, 6.9], [0.0, 0.0, 9.28], [2.23, 4.73, 9.35], [4.46, 3.16, 9.33], [2.23, 3.15, 11.56], [0.0, 1.58, 11.56], [2.23, 0.0, 11.56], [4.46, 0.0, 13.78], [2.23, 4.73, 13.78], [0.0, 3.15, 13.78], [2.23, 3.15, 16.01], [0.0, 1.58, 16.01], [2.23, 0.0, 16.01], [0.0, 0.0, 18.24], [2.23, 4.73, 18.24], [4.46, 3.15, 18.24], [2.23, 3.15, 20.47], [4.46, 1.58, 20.47], [2.23, 0.0, 20.47], [0.0, 6.3, 22.7], [2.23, 4.73, 22.7], [4.46, 3.16, 22.68], [2.23, 3.15, 24.93], [4.46, 1.58, 24.88], [2.23, 6.28, 24.94], [0.0, 6.29, 27.13], [2.23, 4.7, 27.24], [0.0, 3.04, 27.16], [2.23, 6.21, 39.26], [2.23, 1.48, 36.93], [2.23, 6.21, 34.47], [2.23, 1.49, 32.03], [2.23, 6.26, 29.62], [0.0, 1.48, 39.26], [0.0, 3.06, 36.93], [0.0, 1.48, 34.47], [0.0, 3.07, 32.01], [0.0, 1.49, 29.68], [2.23, 3.06, 39.26], [2.23, 4.63, 36.93], [2.23, 3.06, 34.47], [2.23, 4.63, 32.0], [2.23, 3.02, 29.42], [0.0, 4.63, 39.26], [0.0, 6.21, 36.93], [0.0, 4.63, 34.47], [0.0, 6.2, 32.07], [0.0, 4.66, 29.6]], "largest_force_eV_per_A": 0.074}, "notes_on_the_results": {"warnings": ["Alone, the slab of HfPdSn has states deep in its gap, as a face that isn't fully reconstructed does. Its bare levels, the dipole and the work may therefore be far from a real surface's, and so may the line-up where the crystals hardly bond."]}, "run_times": ["structure search with the learned potential PET-MAD and D3 (50 atoms): 59 s on 16 vCPUs (AMD EPYC).", "r²SCAN+rVV10 potentials and edges of a bulk crystal in our DFT code (3 atoms): 12 s on 16 vCPUs (Intel Xeon).", "HSE06 band edges of a bulk crystal in our DFT code (3 atoms): 8 s on 16 vCPUs (AMD EPYC).", "r²SCAN+rVV10 relaxation of a slab in our DFT code, 3 runs (20 to 50 atoms): 51 to 154 s each on 16 vCPUs (AMD EPYC, Intel Xeon).", "r²SCAN+rVV10 single point of a slab in our DFT code, 3 runs (20 to 50 atoms): 19 to 168 s each on 16 vCPUs (Intel Xeon)."]}